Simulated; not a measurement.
{"series": "Selective deposition: each precursor on a layer of HBpin [pinacolborane] on bare Ru(0001)", "what_changes": "the precursor", "about": "These values are gathered from the members' own records, and the series may have further members that aren't given here. A pair of members is compared in the methods that have both. The methods disagree on it if two put it in opposite orders, each by more than any stated margin, and it's otherwise too close to tell if one is within that margin. Signs are counted likewise. A percentage is null where the mean size is within the margin. Agreement between methods doesn't show that they're right.", "quantities": [{"quantity": "the whole precursor's adsorption energy on the full layer, in eV", "methods_and_checks": ["Plane-wave PAW DFT on slabs in the DFT code. Learned potentials proposed the structures, r²SCAN+rVV10 converged them, and any other method is a single point on those. Energies have no zero-point terms. Each member has the fastest of its searched reactions, by transition-state theory at 250 °C and 10 Pa, so the sort can change along the series. A product can fall back until its by-product leaves, or until a further step uses it up, which is assumed to take a second. An H atom that splits off an arriving molecule on a metal is assumed not to return. The layer is one packing in a small periodic cell, on an ideal slab, and a missing molecule repeats in every cell. A real layer has a range of gaps, and boundaries and dirt, and can spread aside to make room. A co-reactant can also change it, as by hydrolysing a silane's remaining ligands. So these numbers don't say whether a real film grows. No barrier in a layer has been checked against a measurement. Forty cases on layers were searched again, from another seed and with twice the effort. In r²SCAN+rVV10, 76 bound states moved by 0.06 eV on average (5% of the binding), and three were lower by 0.2 to 0.9 eV. 126 reactions' tops moved by 0.15 eV (13% of their mean distance from the gas's level): 12 were lower by 0.2 to 1.3 eV, and 14 higher by 0.2 to 1.0. So the fastest rate at 250 °C moved over a hundredfold on 17 of 75 faces. Both searches share their potentials and their rules for sites, and can miss the same path. These are calculated steps on ideal slabs, and no forecast of whether or where a film grows, even where the methods agree. A rule that we built on such steps called 22 of 50 published cases of selective deposition rightly (44%), where always saying “no selectivity” gets 25."], "members": [{"member": "Ru(tmm)(CO)₃ [tricarbonyl(trimethylenemethane)ruthenium]", "r²SCAN+rVV10": -0.5, "rev-vdW-DF2": -0.36, "optB88-vdW": -0.54}]}, {"quantity": "the energy of the fastest reaction's top on the full layer, from the reactants, in eV"}, {"quantity": "the whole precursor's adsorption energy on the layer with one molecule missing, in eV", "methods_and_checks": ["Plane-wave PAW DFT on slabs in the DFT code. Learned potentials proposed the structures, r²SCAN+rVV10 converged them, and any other method is a single point on those. Energies have no zero-point terms. Each member has the fastest of its searched reactions, by transition-state theory at 250 °C and 10 Pa, so the sort can change along the series. A product can fall back until its by-product leaves, or until a further step uses it up, which is assumed to take a second. An H atom that splits off an arriving molecule on a metal is assumed not to return. The layer is one packing in a small periodic cell, on an ideal slab, and a missing molecule repeats in every cell. A real layer has a range of gaps, and boundaries and dirt, and can spread aside to make room. A co-reactant can also change it, as by hydrolysing a silane's remaining ligands. So these numbers don't say whether a real film grows. No barrier in a layer has been checked against a measurement. Forty cases on layers were searched again, from another seed and with twice the effort. In r²SCAN+rVV10, 76 bound states moved by 0.06 eV on average (5% of the binding), and three were lower by 0.2 to 0.9 eV. 126 reactions' tops moved by 0.15 eV (13% of their mean distance from the gas's level): 12 were lower by 0.2 to 1.3 eV, and 14 higher by 0.2 to 1.0. So the fastest rate at 250 °C moved over a hundredfold on 17 of 75 faces. Both searches share their potentials and their rules for sites, and can miss the same path. These are calculated steps on ideal slabs, and no forecast of whether or where a film grows, even where the methods agree. A rule that we built on such steps called 22 of 50 published cases of selective deposition rightly (44%), where always saying “no selectivity” gets 25."], "members": [{"member": "Ru(tmm)(CO)₃ [tricarbonyl(trimethylenemethane)ruthenium]", "r²SCAN+rVV10": -4.09, "rev-vdW-DF2": -3.43, "optB88-vdW": -3.33}]}, {"quantity": "the energy of the fastest reaction's top on the layer with one molecule missing, from the reactants, in eV"}]}